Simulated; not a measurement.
{"series": "Thermal ALD from Ti(N(CH3)2)3Cp and Al(C2H5)3", "what_changes": "the film or its face", "about": "These values are gathered from the members' own records, and the series may have further members that aren't given here. A pair of members is compared in the methods that have both. The methods disagree on it if two put it in opposite orders, each by more than any stated margin, and it's otherwise too close to tell if one is within that margin. Signs are counted likewise. A percentage is null where the mean size is within the margin. Agreement between methods doesn't show that they're right.", "quantities": [{"quantity": "the lowest temperature at which one dose of the precursor by itself leaves a C atom a nm² in broken ligands, in K", "methods_and_checks": ["Our own mean-field simulations of thermal ALD on one face of the film, every 25 °C from 50 to 650 °C, with rate constants from plane-wave DFT: rev-vdW-DF2's structures and vibrations, and each functional's single points. Doses are 10 Pa of the precursor for 2 s and 100 Pa of each co-reactant for 10 s. optB88-vdW is close kin to rev-vdW-DF2, and RPBE has no dispersion, which can give a molecule a false barrier to landing. The model has only the film's own surface and buries free carbon only where a quantity says so, so it can miss the decomposition that ends a real window. It assumes that by-products never return, so that an uphill cycle can run, that a dose of Si or B limits itself, and that just one layer of a compound film can react in a cycle, and mixes freely. It also assumes that H and a co-reactant's own species don't crowd the precursor's, though in DFT's layers they do. Many windows rest on that, so a note gives rev-vdW-DF2's value with shared crowding where it differs. Each cycle has its own list of steps, whose choice can change a carbon-bearing precursor's growth hundreds of times, and decide whether there is any. A full layer can jam, since a step's products need their whole size in it, which can give a false lack of growth. Growth can be very sensitive to those sizes: making one residue 7% smaller cut one cycle's a hundredfold, and giving fragments that differ only in H their own sizes, in place of one, moved some onsets by over 200 K, in several functionals alike. Growth counts as the film's where it's near its composition, the precursor doesn't go on depositing with its residues, and no one foreign solid stays favoured, with over one atom a nm² of its foreign elements on the face, through all the doses (in unlimited growth, the precursor's) of the last cycle, or of most of the last ones where they swing. One usually is after some dose, so a real film may be impure. Growth doesn't count as self-limited where a longer dose of the precursor, or of a co-reactant with Al or Zn, was found to raise the deposit steeply, to several layers. All four functionals put every checked deposition from a halide, a carbonyl or RuO4 too far uphill, by about half of its enthalpy's mean size, so a lack of growth, or etching, may be false even where they agree. This model missed our pass mark against published processes (70% of each outcome right, and temperatures within 50 K, better than guessing their median and 75% in order). So did an earlier version, whose cases guided its changes. It ran at its own doses, on flat faces, and is fitted to no case, but wasn't built blind to any. Growth counted, self-limited or not, at any temperature that the paper tried, unless one foreign solid stayed favoured. The figures are rev-vdW-DF2's. Its new cases are too few for a pass. Of 6 processes that grew the metal, it grew it in 3, but all of those are just old cases with one more dose. In 6 that grew an oxide or a nitride, it grew no metal, but nothing else either. For 7 precursors, its temperatures of decomposition were a mean 219 K from the published ones (42% of the absolute temperature; +162 K with its sign), or 120 K (23%; +40 K) if their carbon can become graphite, against 85 K for guessing their median. Many of the published ones are only upper bounds, and one is disputed. On the old cases, which are no test of the changes, it grew the metal in 19 of the 24 that did (RPBE in 4, and rev-vdW-DF2 in 2 if every adsorbate crowds every other), and wrongly in 3 of the 11 that didn't. It was off by 78 K (16%; +58 K) in 18 lowest reported temperatures of growth, against 47 K for guessing, and by 267 K (50%; +255 K) in 8 of decomposition, or 126 K (24%; +37 K) with graphite, against 86 K. Temperatures outside 50 to 650 °C count as those ends, and without graphite 9 of the 15 precursors didn't decompose below 650 °C. Most of the processes that grew the metal burn the ligands of Ru, Rh or Ir, and none confirms the model's growth from a chloride, or of a silicide or an aluminide. The model also missed our pass mark on published processes for Co, Cu, Ni, Pt, W and four nitrides, with no silicide or aluminide among them. They were listed beforehand, but the model was then changed after runs on closely related cycles, and a few weren't calculated. In rev-vdW-DF2 it grew the metal in 13 of 15 that did (7 if every adsorbate crowds every other, and 4 in RPBE), though two of those were only a Cu precursor's own decomposition. The count stayed at 13 until more of nitrogen's steps were added, which made it 14, but that came after these results had been seen, so the gain is no test. It grew the metal in just 2 of 12 more that had been set aside as poorer tests. It grew a conducting nitride in 2 of 10 that did, and only from 450 °C. Of 28 that gave an oxide, another nitride or nothing, it wrongly grew the conductor in 11 (4 with that crowding), and nothing in 14. With O₂ or O₃ as the only co-reactant, all 12 processes of Co, Cu, Ni and W really gave oxides, but it gave the metal in 7. It was off by a mean 122 K (23% of the absolute temperature; +89 K with its sign) in 11 lowest reported temperatures of growth, most of all on the nitrides, against 79 K for guessing their median. In 11 temperatures of decomposition, many only bounds and none on Cu or Ni, it was off by 264 K (51%; +264 K), or 135 K (26%; +84 K) with graphite, against 66 K. Those figures count as 650 °C the 2 that didn't grow below that, and the 7 that didn't decompose (1 with graphite)."], "members": [{"member": "Al₃Ti(110)", "note": "None up to 923 K in RPBE. The precursor's carbon has no sink in the model's main runs, so any that stays shuts the face, and limits the growth by assumption. A lack of deposition by the precursor alone, or a window's upper end, is therefore no sign that it's stable. In the other limit, if its carbon can also become graphite with no barrier, which may be too easy, the precursor alone still stops up to 650 °C in rev-vdW-DF2. Other residues, or fragments that don't reach bare C, can still shut the face, so that is no sign of stability either. Near or below the simulated amounts of C*, DFT's layers rebuild the face or react, so their saturation is unsure, and a real face may go on reacting.", "rev-vdW-DF2": 398.0, "r²SCAN+rVV10": 423.0, "optB88-vdW": 423.0}, {"member": "γ-TiAl(110)", "note": "None up to 923 K in RPBE. Perhaps lower in rev-vdW-DF2 and r²SCAN+rVV10. With shared crowding, 348 K. The precursor's carbon has no sink in the model's main runs, so any that stays shuts the face, and limits the growth by assumption. A lack of deposition by the precursor alone, or a window's upper end, is therefore no sign that it's stable. In the other limit, if its carbon can also become graphite with no barrier, which may be too easy, the precursor alone still stops up to 650 °C in rev-vdW-DF2. Other residues, or fragments that don't reach bare C, can still shut the face, so that is no sign of stability either. Near or below the simulated amounts of C*, DFT's layers rebuild the face or react, so their saturation is unsure, and a real face may go on reacting.", "rev-vdW-DF2": 323.0, "r²SCAN+rVV10": 323.0, "optB88-vdW": 348.0}], "agreement": {"margin": 25.0, "all methods": {"on_each_member's_sign": {"agree": 2, "disagree": 0}, "on_each_pair's_order": {"agree": 1, "disagree": 0}}, "r²SCAN+rVV10 against rev-vdW-DF2": {"on_each_member's_sign": {"agree": 2, "disagree": 0}, "on_each_pair's_order": {"agree": 1, "disagree": 0}, "mean_difference": 12.5, "mean_absolute_difference_as_percent_of_the_mean_size": 3.5, "mean_absolute_difference_in_changes_between_members_as_percent_of_their_mean_size": 33.3}, "optB88-vdW against rev-vdW-DF2": {"on_each_member's_sign": {"agree": 2, "disagree": 0}, "on_each_pair's_order": {"agree": 1, "disagree": 0}, "mean_difference": 25.0, "mean_absolute_difference_as_percent_of_the_mean_size": 6.9, "mean_absolute_difference_in_changes_between_members_as_percent_of_their_mean_size": 0.0}}}, {"quantity": "the width of the film's window of self-limited growth up to 400 °C, in K (25 for each temperature in it)", "methods_and_checks": ["Our own mean-field simulations of thermal ALD on one face of the film, every 25 °C from 50 to 650 °C, with rate constants from plane-wave DFT: rev-vdW-DF2's structures and vibrations, and each functional's single points. Doses are 10 Pa of the precursor for 2 s and 100 Pa of each co-reactant for 10 s. optB88-vdW is close kin to rev-vdW-DF2, and RPBE has no dispersion, which can give a molecule a false barrier to landing. The model has only the film's own surface and buries free carbon only where a quantity says so, so it can miss the decomposition that ends a real window. It assumes that by-products never return, so that an uphill cycle can run, that a dose of Si or B limits itself, and that just one layer of a compound film can react in a cycle, and mixes freely. It also assumes that H and a co-reactant's own species don't crowd the precursor's, though in DFT's layers they do. Many windows rest on that, so a note gives rev-vdW-DF2's value with shared crowding where it differs. Each cycle has its own list of steps, whose choice can change a carbon-bearing precursor's growth hundreds of times, and decide whether there is any. A full layer can jam, since a step's products need their whole size in it, which can give a false lack of growth. Growth can be very sensitive to those sizes: making one residue 7% smaller cut one cycle's a hundredfold, and giving fragments that differ only in H their own sizes, in place of one, moved some onsets by over 200 K, in several functionals alike. Growth counts as the film's where it's near its composition, the precursor doesn't go on depositing with its residues, and no one foreign solid stays favoured, with over one atom a nm² of its foreign elements on the face, through all the doses (in unlimited growth, the precursor's) of the last cycle, or of most of the last ones where they swing. One usually is after some dose, so a real film may be impure. Growth doesn't count as self-limited where a longer dose of the precursor, or of a co-reactant with Al or Zn, was found to raise the deposit steeply, to several layers. All four functionals put every checked deposition from a halide, a carbonyl or RuO4 too far uphill, by about half of its enthalpy's mean size, so a lack of growth, or etching, may be false even where they agree. This model missed our pass mark against published processes (70% of each outcome right, and temperatures within 50 K, better than guessing their median and 75% in order). So did an earlier version, whose cases guided its changes. It ran at its own doses, on flat faces, and is fitted to no case, but wasn't built blind to any. Growth counted, self-limited or not, at any temperature that the paper tried, unless one foreign solid stayed favoured. The figures are rev-vdW-DF2's. Its new cases are too few for a pass. Of 6 processes that grew the metal, it grew it in 3, but all of those are just old cases with one more dose. In 6 that grew an oxide or a nitride, it grew no metal, but nothing else either. For 7 precursors, its temperatures of decomposition were a mean 219 K from the published ones (42% of the absolute temperature; +162 K with its sign), or 120 K (23%; +40 K) if their carbon can become graphite, against 85 K for guessing their median. Many of the published ones are only upper bounds, and one is disputed. On the old cases, which are no test of the changes, it grew the metal in 19 of the 24 that did (RPBE in 4, and rev-vdW-DF2 in 2 if every adsorbate crowds every other), and wrongly in 3 of the 11 that didn't. It was off by 78 K (16%; +58 K) in 18 lowest reported temperatures of growth, against 47 K for guessing, and by 267 K (50%; +255 K) in 8 of decomposition, or 126 K (24%; +37 K) with graphite, against 86 K. Temperatures outside 50 to 650 °C count as those ends, and without graphite 9 of the 15 precursors didn't decompose below 650 °C. Most of the processes that grew the metal burn the ligands of Ru, Rh or Ir, and none confirms the model's growth from a chloride, or of a silicide or an aluminide. The model also missed our pass mark on published processes for Co, Cu, Ni, Pt, W and four nitrides, with no silicide or aluminide among them. They were listed beforehand, but the model was then changed after runs on closely related cycles, and a few weren't calculated. In rev-vdW-DF2 it grew the metal in 13 of 15 that did (7 if every adsorbate crowds every other, and 4 in RPBE), though two of those were only a Cu precursor's own decomposition. The count stayed at 13 until more of nitrogen's steps were added, which made it 14, but that came after these results had been seen, so the gain is no test. It grew the metal in just 2 of 12 more that had been set aside as poorer tests. It grew a conducting nitride in 2 of 10 that did, and only from 450 °C. Of 28 that gave an oxide, another nitride or nothing, it wrongly grew the conductor in 11 (4 with that crowding), and nothing in 14. With O₂ or O₃ as the only co-reactant, all 12 processes of Co, Cu, Ni and W really gave oxides, but it gave the metal in 7. It was off by a mean 122 K (23% of the absolute temperature; +89 K with its sign) in 11 lowest reported temperatures of growth, most of all on the nitrides, against 79 K for guessing their median. In 11 temperatures of decomposition, many only bounds and none on Cu or Ni, it was off by 264 K (51%; +264 K), or 135 K (26%; +84 K) with graphite, against 66 K. Those figures count as 650 °C the 2 that didn't grow below that, and the 7 that didn't decompose (1 with graphite)."], "members": [{"member": "Al₃Ti(110)", "note": "The precursor's carbon has no sink in the model's main runs, so any that stays shuts the face, and limits the growth by assumption. A lack of deposition by the precursor alone, or a window's upper end, is therefore no sign that it's stable. In the other limit, if its carbon can also become graphite with no barrier, which may be too easy, the precursor alone still stops up to 650 °C in rev-vdW-DF2. Other residues, or fragments that don't reach bare C, can still shut the face, so that is no sign of stability either. Near or below the simulated amounts of C*, DFT's layers rebuild the face or react, so their saturation is unsure, and a real face may go on reacting.", "rev-vdW-DF2": 0.0, "r²SCAN+rVV10": 0.0, "optB88-vdW": 0.0, "RPBE": 0.0}, {"member": "γ-TiAl(110)", "note": "The precursor's carbon has no sink in the model's main runs, so any that stays shuts the face, and limits the growth by assumption. A lack of deposition by the precursor alone, or a window's upper end, is therefore no sign that it's stable. In the other limit, if its carbon can also become graphite with no barrier, which may be too easy, the precursor alone still stops up to 650 °C in rev-vdW-DF2. Other residues, or fragments that don't reach bare C, can still shut the face, so that is no sign of stability either. Near or below the simulated amounts of C*, DFT's layers rebuild the face or react, so their saturation is unsure, and a real face may go on reacting.", "rev-vdW-DF2": 0.0, "r²SCAN+rVV10": 0.0, "optB88-vdW": 0.0, "RPBE": 0.0}], "agreement": {"margin": 25.0, "all methods but RPBE": {"on_each_member's_sign": {"agree": 0, "disagree": 0, "too_close_to_tell": 2}, "on_each_pair's_order": {"agree": 0, "disagree": 0, "too_close_to_tell": 1}}, "all methods": {"on_each_member's_sign": {"agree": 0, "disagree": 0, "too_close_to_tell": 2}, "on_each_pair's_order": {"agree": 0, "disagree": 0, "too_close_to_tell": 1}}, "r²SCAN+rVV10 against rev-vdW-DF2": {"on_each_member's_sign": {"agree": 0, "disagree": 0, "too_close_to_tell": 2}, "on_each_pair's_order": {"agree": 0, "disagree": 0, "too_close_to_tell": 1}, "mean_difference": 0.0, "mean_absolute_difference_as_percent_of_the_mean_size": null, "mean_absolute_difference_in_changes_between_members_as_percent_of_their_mean_size": null}, "optB88-vdW against rev-vdW-DF2": {"on_each_member's_sign": {"agree": 0, "disagree": 0, "too_close_to_tell": 2}, "on_each_pair's_order": {"agree": 0, "disagree": 0, "too_close_to_tell": 1}, "mean_difference": 0.0, "mean_absolute_difference_as_percent_of_the_mean_size": null, "mean_absolute_difference_in_changes_between_members_as_percent_of_their_mean_size": null}, "RPBE against rev-vdW-DF2": {"on_each_member's_sign": {"agree": 0, "disagree": 0, "too_close_to_tell": 2}, "on_each_pair's_order": {"agree": 0, "disagree": 0, "too_close_to_tell": 1}, "mean_difference": 0.0, "mean_absolute_difference_as_percent_of_the_mean_size": null, "mean_absolute_difference_in_changes_between_members_as_percent_of_their_mean_size": null}}}]}